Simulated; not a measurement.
{"material": "Pm-3m PrMg(110) on Fd-3m MgAl₂O₄(110)", "family": "metals on semiconductors and insulators", "design": {"substrate": "MgAl2O4", "film": "PrMg", "fit": 1}, "method": "One abrupt interface between two stoichiometric slabs in vacuum, at 0 K, with the film strained to the substrate. Indices are on the axes of each space group's standard setting. Each crystal was relaxed beforehand in r²SCAN+rVV10 in VASP. The learned potential PET-MAD ranked its faces and endings, and with D3 chose the arrangement, and but for magnetic metals and some other magnets set the film's thinning and inner displacements and each slab's far face, which DFT holds as they are. r²SCAN+rVV10 in our DFT code (PAW, 480 eV, dipole correction) relaxed up to 6 Å on each side of the interface, and the same atoms of each slab alone, for up to three pairs of endings. The values are those of the pair with the highest work of separation less the cost of its two cuts, which is the potential's less what the bare slabs gain in DFT. Band edges are those of the unstrained bulk crystals in HSE06, plus any spin–orbit shift from r²SCAN in VASP, lined up by the atoms' potentials in each slab's middle, and followed to the interface along any field there.", "check_against_measurements": {"summary": "The barriers were compared with published measurements on 249 pairs, whatever face was measured and with a pair's two barriers related by its measured gap, and were 0.45 eV off for electrons and 0.53 for holes (root mean square), with the largest misses on wide gaps. Their differences between two substrates under one metal beat predicting none, though for electrons only narrowly without the gaps of over 5 eV, but those between two metals on one substrate didn't: they were 0.44 eV off against 0.38, though 70% of those measured at 0.2 eV or more had the right sign. The works were compared with those of 62 pairs, mostly from liquid drops on ceramics or glass and then raised by 28% (the median by which the solid metals' calculated surface energies exceed their liquids' measured surface tensions), and were 0.76 J/m² too high on average, most of all on nitrides, SiC and diamond, and their differences were worse than predicting none (1.04 against 0.54 J/m²). The dipole is unchecked. Where two metals' barriers were calculated to differ by 0.65 eV or more, the measured difference was typically a third of that, so a ranking of metals is the calculation's, and may not hold in real contacts. The 25 electron barriers that were calculated at 0.6 eV or less, with 1.5 eV or more for holes, were 0.5 eV too low on average. About a fifth of the library was added after this comparison: most of its magnets, ordered alloys and semimetals, every crystal of over 24 atoms, and those with Pr, Nd or a noble gas. Eleven electron barriers with those metals, seven of them Cr's, were then 0.77 eV off, or 0.43 without Cr on BN, which was 2.2 eV too low. Three more were stopped unfinished.", "properties": {"electron barrier": {"bar": "missed, with an error in a change of substrate of 0.63 eV, against a bar of 0.40 and 1.31 for predicting no change", "least_change_taken_as_resolved": "0.65 eV"}, "hole barrier": {"bar": "missed, with an error in a change of substrate of 0.80 eV, against a bar of 0.40 and 1.71 for predicting no change", "least_change_taken_as_resolved": "0.8 eV"}}, "failed": {"a barrier's change between two metals on one substrate": "an error of 0.44 eV, against a bar of 0.40 and 0.38 for predicting no change", "work of separation": "an error in a change of 1.04 J/m², against a bar of 0.45 and 0.54 for predicting no change"}}, "known_limit": "Against measurements of liquid metals on crystals with a gap, this method's works of separation did worse than predicting no change. They are those of ideal, clean faces, and can be many times the measured ones, above all on diamond, SiC and nitrides. Our DFT code often warns that a k-mesh, which is shifted off Γ, lacks the crystal's symmetry. For 107 bulk crystals with that warning, the HSE06 gaps were within 0.1 eV of VASP's. Its effect on the slabs is untested.", "warnings": ["The 4f electrons of Pr are held in the core, as for a trivalent atom, by pslibrary's PAW files with an added f projector that was set by agreement with VASP.", "Nothing tests how far the two crystals would react in time, or whether this interface could be grown. Other faces, endings or oxygen contents can give very different values."], "caution": "Some of these results are doubtful; see the notes after them.", "substrate": {"formula": "MgAl2O4", "space_group": "Fd-3m", "lattice_lengths_A": [8.062, 8.062, 8.062], "face": "(110)", "cells_in_the_ending": 1, "outer_planes_before_relaxing": "AlO, O at 0.3 Å, Mg₂Al₂O₄ at 1.6 Å, Al₂O₂ at 2.9 Å (the cut goes through a plane of Al₂O₂, and leaves it partly filled, with AlO)", "on_the_relaxed_bare_face": "each element's outermost atom lies at a depth of 0.0 Å for O, 0.3 Å for Al and 1.2 Å for Mg", "hse06_gap_eV": 7.27, "r2scan_rvv10_gap_without_spin_orbit_coupling_eV": 6.22, "spin_orbit_coupling_included": false, "bare_ionisation_energy_eV": 8.0, "bare_electron_affinity_eV": 0.73}, "film": {"formula": "PrMg", "space_group": "Pm-3m", "lattice_lengths_A": [3.909, 3.909, 3.909], "face": "(110)", "cells_in_the_ending": 1, "outer_planes_before_relaxing": "PrMg, PrMg at 2.8 Å", "on_the_relaxed_bare_face": "each element's outermost atom lies at a depth of 0.0 Å for Mg and 0.2 Å for Pr", "note": "The lattice lengths are the unstrained crystal's, and the bare levels the strained film's.", "bare_work_function_eV": 3.42}, "fit": "2 cells of PrMg(110) on 1 of MgAl₂O₄(110), with [1-10] along [1-10], in 46.0 Å² and 118 atoms; the film is strained by +3.1% and +3.1% in the plane and −1.8% along its normal", "values": {"electron_barrier_eV": 2.47, "hole_barrier_eV": 4.8, "work_of_separation_J_per_m2": 1.7, "shortest_distance_across_A": 1.97, "interface_dipole_eV": 0.22}, "standard_errors": {}, "definitions": {"electron_barrier_eV": "The substrate's conduction edge less the Fermi level.", "hole_barrier_eV": "The Fermi level less the substrate's valence edge.", "work_of_separation_J_per_m2": "The energy to part the interface into two relaxed slabs, with the film still strained.", "shortest_distance_across_A": "The shortest distance between an atom of the substrate and one of the film.", "interface_dipole_eV": "How far joining raises the film's levels against the substrate's, from where a common vacuum level puts them."}, "search": ["the learned potential PET-MAD, with D3's dispersion, relaxed 32 placings, and has a work of separation of 1.62 J/m² for this one", "MgAl₂O₄ ends, before relaxing and in one cell of its face, in AlO, O at 0.3 Å, Mg₂Al₂O₄ at 1.6 Å, Al₂O₂ at 2.9 Å (the cut goes through a plane of Al₂O₂, and leaves it partly filled, with AlO)", "PrMg ends, before relaxing and in one cell of its face, in PrMg, PrMg at 2.8 Å", "the potential has no spin, and was given La in place of Pr"], "other_endings": [], "bonding": "shortest distance across 1.97 Å (Mg–O, the film's atom first); contacts within 1.17 times their covalent radii and 0.7 Å of both atoms' shortest: Mg–O 4.4 per nm² at 1.97–2.10 Å, Pr–O 6.5 per nm² at 2.46–2.70 Å, Mg–Al 2.2 per nm² at 2.74 Å, Pr–Mg 2.2 per nm² at 3.28 Å, Pr–Al 2.2 per nm² at 3.32 Å", "structure": {"cell_A": [[5.7, 0.0, 0.0], [0.0, 8.062, 0.0], [0.0, 0.0, 46.08]], "symbols": "O Al O Mg Mg Al Al O O O O O O Al Al O O Mg Mg Al Al O O O O O O Al Al O O Mg Mg Al Al O O O O O O Al Al O O Mg Mg Al Al O O O O O O Al Al O O Mg Mg Al Al O O O O O O Al Al O O Mg Mg Al Al O O O O O O Al Al O O Mg Mg Al Al O O O O O Al O Pr Mg Pr Mg Pr Mg Pr Mg Pr Mg Pr Mg Pr Mg Pr Mg Pr Mg Pr Mg", "substrate_atoms": 98, "positions_from_the_learned_potential_A": [[3.7, 4.55, 6.92], [3.01, 3.0, 7.25], [2.93, 1.2, 7.12], [2.95, 5.98, 8.12], [5.48, 4.13, 8.17], [1.57, 0.89, 8.4], [4.17, 0.88, 8.54], [4.21, 2.74, 8.58], [4.38, 7.2, 8.43], [1.48, 2.97, 8.18], [1.4, 7.17, 8.33], [2.78, 1.15, 9.74], [0.07, 0.91, 9.46], [0.06, 6.99, 9.61], [2.87, 3.04, 9.89], [2.86, 4.9, 9.87], [0.0, 5.12, 9.84], [0.01, 1.99, 11.12], [2.85, 7.97, 11.23], [4.29, 5.06, 11.16], [1.42, 5.05, 11.15], [1.26, 6.92, 11.15], [1.56, 3.14, 11.18], [4.46, 6.94, 11.17], [4.14, 3.13, 11.23], [5.7, 5.15, 12.43], [2.85, 4.93, 12.43], [2.85, 3.02, 12.59], [5.7, 7.05, 12.59], [0.0, 0.9, 12.74], [2.85, 1.12, 12.74], [2.85, 6.05, 14.01], [5.7, 4.03, 14.01], [1.43, 1.01, 14.01], [4.28, 1.01, 14.01], [4.12, 2.91, 14.01], [4.43, 7.16, 14.01], [1.58, 2.91, 14.01], [1.27, 7.16, 14.01], [2.85, 1.12, 15.28], [5.7, 0.9, 15.28], [0.0, 7.05, 15.44], [2.85, 3.02, 15.44], [2.85, 4.93, 15.59], [5.7, 5.15, 15.59], [5.7, 2.02, 16.86], [2.85, 0.0, 16.86], [4.28, 5.04, 16.86], [1.43, 5.04, 16.86], [1.27, 6.95, 16.86], [1.58, 3.13, 16.86], [4.43, 6.95, 16.86], [4.12, 3.13, 16.86], [0.0, 5.15, 18.13], [2.85, 4.93, 18.13], [2.85, 3.02, 18.29], [0.0, 7.05, 18.29], [5.7, 0.9, 18.44], [2.85, 1.12, 18.44], [2.85, 6.05, 19.71], [0.0, 4.03, 19.71], [1.43, 1.01, 19.71], [4.28, 1.01, 19.71], [4.12, 2.91, 19.71], [4.43, 7.16, 19.71], [1.58, 2.91, 19.71], [1.27, 7.16, 19.71], [2.85, 1.12, 20.98], [0.0, 0.9, 20.98], [0.0, 7.05, 21.14], [2.85, 3.02, 21.14], [2.85, 4.93, 21.29], [0.0, 5.15, 21.29], [5.7, 2.01, 22.56], [2.85, 8.05, 22.55], [4.28, 5.05, 22.55], [1.43, 5.05, 22.55], [1.26, 6.95, 22.57], [1.58, 3.13, 22.56], [4.43, 6.94, 22.57], [4.13, 3.14, 22.56], [0.0, 5.15, 23.84], [2.86, 4.91, 23.84], [2.85, 3.01, 23.92], [5.69, 7.04, 24.03], [5.67, 0.91, 24.18], [2.88, 1.14, 24.11], [2.89, 6.02, 25.43], [5.69, 4.1, 25.43], [1.45, 0.98, 25.29], [4.29, 0.95, 25.51], [4.13, 2.92, 25.44], [4.43, 7.17, 25.44], [1.49, 2.86, 25.37], [1.35, 7.2, 25.33], [2.66, 1.12, 26.68], [2.83, 3.11, 26.7], [2.16, 4.85, 26.86], [0.39, 2.79, 39.14], [3.24, 4.81, 39.16], [3.24, 2.8, 36.47], [0.39, 4.81, 36.49], [0.38, 2.79, 33.7], [3.23, 4.81, 33.7], [3.33, 2.8, 30.9], [0.49, 4.95, 30.77], [0.3, 2.65, 28.2], [3.45, 5.1, 28.47], [0.39, 6.82, 39.14], [3.24, 0.78, 39.16], [3.24, 6.83, 36.47], [0.39, 0.78, 36.49], [0.38, 6.83, 33.7], [3.23, 0.78, 33.7], [3.36, 6.87, 31.13], [0.5, 0.62, 30.77], [0.5, 6.83, 27.56], [3.41, 0.53, 28.42]], "relaxed_positions_A": [[3.7, 4.55, 6.92], [3.01, 3.0, 7.25], [2.93, 1.2, 7.12], [2.95, 5.98, 8.12], [5.48, 4.13, 8.17], [1.57, 0.89, 8.4], [4.17, 0.88, 8.54], [4.21, 2.74, 8.58], [4.38, 7.2, 8.43], [1.48, 2.97, 8.18], [1.4, 7.17, 8.33], [2.78, 1.15, 9.74], [0.07, 0.91, 9.46], [0.06, 6.99, 9.61], [2.87, 3.04, 9.89], [2.86, 4.9, 9.87], [0.0, 5.12, 9.84], [0.01, 1.99, 11.12], [2.85, 7.97, 11.23], [4.29, 5.06, 11.16], [1.42, 5.05, 11.15], [1.26, 6.92, 11.15], [1.56, 3.14, 11.18], [4.46, 6.94, 11.17], [4.14, 3.13, 11.23], [5.7, 5.15, 12.43], [2.85, 4.93, 12.43], [2.85, 3.02, 12.59], [5.7, 7.05, 12.59], [0.0, 0.9, 12.74], [2.85, 1.12, 12.74], [2.85, 6.05, 14.01], [5.7, 4.03, 14.01], [1.43, 1.01, 14.01], [4.28, 1.01, 14.01], [4.12, 2.91, 14.01], [4.43, 7.16, 14.01], [1.58, 2.91, 14.01], [1.27, 7.16, 14.01], [2.85, 1.12, 15.28], [5.7, 0.9, 15.28], [0.0, 7.05, 15.44], [2.85, 3.02, 15.44], [2.85, 4.93, 15.59], [5.7, 5.15, 15.59], [5.7, 2.02, 16.86], [2.85, 0.0, 16.86], [4.28, 5.04, 16.86], [1.43, 5.04, 16.86], [1.27, 6.95, 16.86], [1.58, 3.13, 16.86], [4.43, 6.95, 16.86], [4.12, 3.13, 16.86], [0.0, 5.15, 18.13], [2.85, 4.93, 18.13], [2.85, 3.02, 18.29], [0.0, 7.05, 18.29], [5.7, 0.9, 18.44], [2.85, 1.12, 18.44], [2.85, 6.05, 19.71], [0.0, 4.03, 19.71], [1.43, 1.01, 19.71], [4.28, 1.01, 19.71], [4.12, 2.91, 19.71], [4.43, 7.16, 19.71], [1.58, 2.91, 19.71], [1.27, 7.16, 19.71], [2.85, 1.12, 20.98], [0.0, 0.9, 20.98], [0.0, 7.05, 21.14], [2.85, 3.02, 21.14], [2.85, 4.93, 21.29], [0.0, 5.15, 21.29], [5.7, 2.01, 22.58], [2.85, 8.02, 22.53], [4.28, 5.04, 22.57], [1.42, 5.05, 22.57], [1.26, 6.94, 22.57], [1.58, 3.13, 22.54], [4.44, 6.93, 22.58], [4.13, 3.14, 22.54], [0.01, 5.13, 23.87], [2.85, 4.92, 23.85], [2.86, 3.01, 23.92], [5.69, 7.02, 24.05], [5.68, 0.88, 24.19], [2.89, 1.1, 24.07], [2.84, 5.99, 25.51], [5.77, 4.06, 25.5], [1.48, 0.96, 25.31], [4.24, 0.96, 25.39], [4.12, 2.93, 25.35], [4.41, 7.16, 25.47], [1.54, 2.81, 25.28], [1.33, 7.2, 25.39], [2.82, 1.14, 26.62], [2.8, 3.09, 26.67], [1.81, 4.77, 26.84], [0.26, 2.91, 39.29], [3.11, 4.92, 39.31], [3.11, 2.91, 36.62], [0.26, 4.92, 36.64], [0.25, 2.91, 33.86], [3.1, 4.92, 33.86], [3.12, 2.9, 31.14], [0.31, 5.1, 31.02], [0.1, 2.99, 28.59], [3.0, 5.08, 28.54], [0.26, 6.94, 39.29], [3.11, 0.89, 39.31], [3.11, 6.94, 36.62], [0.26, 0.89, 36.64], [0.25, 6.94, 33.86], [3.1, 0.89, 33.86], [3.16, 6.93, 31.18], [0.32, 0.69, 30.93], [0.18, 6.82, 27.53], [3.06, 0.7, 28.52]], "largest_force_eV_per_A": 0.071}, "notes_on_the_results": {"warnings": ["MgAl₂O₄'s bare levels, and so the dipole, are those of its partly filled plane, and may be far from a real surface's. So may the line-up, where the crystals hardly bond."]}, "run_times": ["structure search with the learned potential PET-MAD and D3 (118 atoms): 310 s on 16 vCPUs (AMD EPYC).", "r²SCAN+rVV10 potentials and edges of a bulk crystal in our DFT code (14 atoms): 4 s on 16 vCPUs (AMD EPYC).", "HSE06 band edges of a bulk crystal in our DFT code (14 atoms): 11 s on 16 vCPUs (Intel Xeon).", "r²SCAN+rVV10 relaxation of a slab in our DFT code, 2 runs (98 to 118 atoms): 100 to 592 s each on 16 vCPUs (Intel Xeon).", "r²SCAN+rVV10 single point of a slab in our DFT code, 2 runs (98 to 118 atoms): 151 to 232 s each on 16 vCPUs (AMD EPYC, Intel Xeon).", "r²SCAN+rVV10 relaxation of a slab in our DFT code (20 atoms): 95 s on 16 vCPUs (Intel Xeon).", "r²SCAN+rVV10 single point of a slab in our DFT code (20 atoms): 48 s on 16 vCPUs (Intel Xeon)."]}